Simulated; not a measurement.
{"formula": "Cs3AsO3", "space_group": "P2_13", "property": "orbital make-up of the electronic states", "method": {"name": "r²SCAN+rVV10, with Löwdin's projections of the states", "program": "our DFT code", "known_error": "In our tests on 61 crystals, our DFT code and VASP agreed within 0.05 eV on a centre and 1 point on a share nine times in ten, but another choice of orbitals often changes a share by 10 to 60% of itself, and typically moves a centre by 0.1 eV, or by 0.3 for an early metal's d and 0.7 for a metal's p."}, "notes": ["Our DFT code projects the states on free atoms' orbitals, made orthogonal by Löwdin's method, and our own script averages over energy, so counts and shares are approximate.", "A shell's centre is the mean energy of the middle 80% of its filled states, over all its element's atoms, and its marks are the means around their 10% and 90% points. Its count includes its share of the bonds, so a formally empty shell has one too.", "What a shell has below the lowest energy that is counted, as in the 2s bands of N, O and F, is left out, so its count can be short.", "Energies are from the valence-band top, and states are counted down to −12 eV, or −17 for Cs 5p and As 4s. A shell may have gaps between its marks, so its centre is a mean and needn't be a level. Weight in a distant band can pull a mark far out, and the centre too.", "The shares of the highest filled and the lowest empty state are means over any states that are degenerate with them. Those within 0.3 eV can differ, since a flatter band nearby can outweigh that state.", "The empty d shell of Cs isn't projected on, so the other atoms' shares take in part of that weight.", "These states are calculated without spin–orbit coupling, which would split Cs 5p.", "The remaining notes are on the crystal's structure and ground state.", "The gap in r²SCAN+rVV10 is typically 20 to 30% too narrow, by our tests."], "caution": "Some of these results are doubtful; see the notes after them.", "values": {"filled_shells": {"Cs 5p": {"electrons_per_atom": 5.9, "centre_eV": -8.15, "lower_mark_eV": -9.2, "upper_mark_eV": -7.4}, "As 4s": {"electrons_per_atom": 1.1, "centre_eV": -7.08, "lower_mark_eV": -9.4, "upper_mark_eV": -0.1}, "As 4p": {"electrons_per_atom": 1.9, "centre_eV": -3.32, "lower_mark_eV": -5.1, "upper_mark_eV": -0.1}, "O 2p": {"electrons_per_atom": 5.2, "centre_eV": -2.12, "lower_mark_eV": -5.3, "upper_mark_eV": -0.7}}, "shares_within_0.3_eV_of_the_valence_band_top_percent": {"O 2p": 60, "As 4p": 17, "As 4s": 10, "the rest": 13}, "shares_within_0.3_eV_of_the_conduction_band_bottom_percent": {"As 4p": 19, "O 2p": 9, "As 4s": 1, "the rest": 72}, "shares_of_the_highest_filled_state_percent": {"O 2p": 60, "As 4p": 18, "As 4s": 10, "the rest": 12}, "shares_of_the_lowest_empty_state_percent": {"As 4p": 20, "O 2p": 9, "As 4s": 2, "the rest": 70}}, "structure": {"cell": {"a": 8.908}, "sites": [["Cs", "4a", 0.018, 0.018, 0.018], ["Cs", "4a", 0.2692, 0.2692, 0.2692], ["Cs", "4a", 0.7725, 0.7725, 0.7725], ["As", "4a", 0.4972, 0.4972, 0.4972], ["O", "12b", 0.0056, 0.1976, 0.468]], "relaxed_in": "r²SCAN+rVV10", "starting_structure": "a guess, made by putting other elements into another crystal's structure, and relaxing or resizing it with learned potentials"}, "ground_state": {"method": "r²SCAN+rVV10", "program": "our DFT code", "energy_above_hull_meV_per_atom": 0, "magnetic_order": "none"}, "notes_on_the_results": {"notes": ["The highest energy at which Cs 5p holds most of the states is −7.46 eV, and the next band begins 3.30 eV above that.", "The rest of the states lies in shells that aren't named, such as most elements' outer s, or in no orbital, as between the atoms. At the conduction-band bottom it is so large that the named shells are a poor description. Most metals' empty p shells aren't projected on, so their neighbours' counts and shares take in part of that weight."]}, "run_times": {"this_property": ["Our DFT code, r²SCAN+rVV10 single point with density of states (28 atoms, 3×3×3 k-mesh, 7×7×7 k-mesh for the density of states): 2.4 min on 16 vCPUs (Intel Xeon)."]}}